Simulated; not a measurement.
{"material": "amorphous Ge₁₇S₄₃.₂Se₃₉.₈", "family": "chalcogenide glasses", "design": {"Ge": 17, "As": 0, "Sb": 0, "Si": 0, "Ga": 0, "chalcogens": {"S": 52, "Se": 48}}, "nominal_atomic_percent": {"Ge": 17, "S": 43.16, "Se": 39.84}, "method": "One small cell of this glass, which a learned potential quenched from the melt. r²SCAN-D3 in the DFT code relaxed the atoms without spin, in a cell whose volume the potential had set, and HSE06 was run on the result. A gap lies between a cell's highest filled and lowest empty levels at Γ. The gap without tail states leaves about four orbitals per hundred atoms out of each band. The formation energy is from the elements' crystals, with no correction. The quench is many orders of magnitude faster than any real melt's, and the glass has no hydrogen or pores, so a deposited film may be denser or lighter. This composition may crystallise or unmix when it is really melted. In tests r²SCAN-D3 lowered the potential's resting cells by 20 to 75 meV/atom, so the potential's structures are approximate.", "check_against_measurements": "None of these values has been checked against measurements.", "atoms_in_the_cell": {"Ge": 14, "S": 35, "Se": 32}, "shows_crystalline_order": false, "formation_energy_ev_per_atom": -0.088, "r2scan_gap_ev": 1.48, "r2scan_gap_without_tail_states_ev": 2.064, "hse06_gap_ev": 2.107, "hse06_gap_without_tail_states_ev": 2.751, "relaxation": {"converged": true, "steps": 26, "energy_change_ev": -3.264, "largest_force_left_ev_per_angstrom": 0.053}, "structure_from_the_learned_potential": {"cubic_cell_side_angstrom": 13.573, "positions_angstrom": {"Ge": [[7.584, 0.493, 11.298], [2.054, 10.696, 4.482], [1.447, 12.419, 7.318], [6.49, 7.201, 8.915], [8.554, 6.553, 1.422], [8.055, 11.2, 4.652], [4.913, 11.74, 2.962], [10.997, 10.474, 12.248], [4.947, 2.012, 13.066], [6.969, 7.462, 11.797], [3.28, 3.319, 6.233], [2.927, 0.399, 4.626], [12.859, 12.587, 9.86], [0.996, 7.226, 4.192]], "S": [[12.125, 4.933, 11.036], [11.836, 1.154, 3.416], [6.849, 11.246, 8.031], [1.464, 12.236, 9.54], [2.474, 2.54, 8.19], [3.583, 11.059, 1.257], [10.179, 11.923, 4.688], [5.165, 6.733, 10.657], [12.17, 0.499, 8.309], [3.061, 5.533, 6.451], [13.226, 5.893, 2.988], [5.118, 10.149, 8.136], [3.545, 4.988, 13.435], [3.407, 13.342, 6.717], [11.204, 5.986, 8.07], [6.892, 7.449, 2.66], [7.302, 5.348, 7.94], [4.27, 10.437, 4.655], [9.358, 11.788, 13.07], [1.342, 12.69, 3.741], [4.633, 3.688, 0.986], [2.106, 2.483, 4.535], [10.418, 8.304, 12.534], [6.249, 4.385, 4.73], [4.743, 0.362, 3.318], [5.455, 8.322, 7.263], [1.224, 10.326, 6.529], [0.301, 12.195, 12.966], [8.108, 8.245, 10.034], [4.359, 12.153, 13.29], [9.806, 9.042, 6.857], [12.345, 6.462, 9.731], [12.68, 10.729, 0.154], [12.491, 5.617, 6.53], [13.267, 0.099, 6.615]], "Se": [[11.448, 10.671, 9.914], [7.847, 11.678, 11.474], [3.157, 0.438, 13.248], [7.214, 11.414, 2.448], [4.985, 2.938, 10.883], [13.413, 3.287, 10.23], [13.457, 1.894, 2.118], [5.58, 2.664, 5.939], [6.798, 12.523, 6.227], [12.572, 0.123, 11.937], [1.156, 9.198, 2.887], [10.21, 1.802, 0.4], [12.242, 2.999, 0.418], [10.742, 11.065, 6.672], [8.301, 4.432, 9.687], [10.563, 0.073, 1.967], [9.347, 4.811, 2.864], [7.952, 5.593, 12.91], [9.099, 2.485, 8.635], [6.452, 9.267, 13.214], [8.319, 8.889, 5.247], [0.433, 6.44, 1.003], [10.291, 8.219, 1.155], [7.394, 3.496, 3.041], [5.755, 0.978, 9.836], [13.496, 7.586, 6.294], [1.605, 4.346, 9.083], [9.749, 1.197, 10.489], [5.333, 7.84, 1.188], [3.184, 6.252, 4.372], [1.406, 4.411, 0.23], [7.106, 1.2, 13.529]]}}, "structure_relaxed_by_dft": {"cubic_cell_side_angstrom": 13.573, "positions_angstrom": {"Ge": [[7.477, 0.563, 11.538], [2.124, 10.649, 4.466], [1.443, 12.348, 7.366], [6.224, 7.224, 9.138], [8.445, 6.65, 1.7], [8.084, 11.059, 4.877], [5.017, 11.814, 2.875], [11.04, 10.41, 12.536], [4.882, 2.174, 13.263], [7.04, 7.553, 11.97], [3.414, 3.318, 6.313], [2.937, 0.413, 4.669], [12.927, 12.528, 10.116], [1.111, 7.149, 4.07]], "S": [[12.08, 4.666, 10.458], [11.783, 1.552, 3.341], [6.976, 11.345, 8.277], [1.518, 12.203, 9.565], [2.863, 2.54, 8.384], [3.684, 11.247, 1.125], [10.235, 11.582, 4.398], [5.123, 6.828, 11.028], [12.113, 0.258, 8.469], [3.235, 5.564, 6.372], [13.297, 5.812, 2.905], [5.183, 10.42, 8.601], [3.522, 5.178, 13.485], [3.367, 13.366, 6.777], [11.496, 5.169, 7.18], [6.631, 7.468, 2.739], [6.454, 5.392, 7.894], [4.336, 10.421, 4.469], [9.494, 11.939, 13.039], [1.34, 12.662, 3.838], [4.389, 3.823, 1.172], [2.163, 2.503, 4.625], [10.375, 8.288, 12.806], [5.889, 3.932, 4.174], [4.787, 0.395, 3.432], [5.201, 8.594, 7.653], [1.548, 10.243, 6.582], [0.296, 12.066, 13.148], [8.083, 8.075, 10.039], [4.049, 12.341, 13.024], [10.071, 8.302, 4.793], [11.573, 6.128, 8.961], [12.45, 11.017, 0.62], [13.456, 5.175, 6.56], [12.973, 13.085, 6.744]], "Se": [[11.926, 10.369, 10.351], [8.074, 11.826, 11.317], [2.988, 0.707, 13.149], [7.338, 11.436, 2.637], [5.331, 3.13, 11.12], [13.431, 3.28, 9.575], [13.235, 2.023, 1.744], [5.713, 2.681, 6.071], [6.934, 12.522, 6.39], [12.895, 0.212, 12.123], [1.106, 9.212, 2.895], [9.763, 2.202, 0.587], [11.835, 3.46, 0.56], [11.343, 9.972, 5.45], [8.529, 4.804, 8.563], [10.382, 0.454, 2.063], [9.329, 5.107, 3.291], [7.972, 5.689, 13.162], [8.792, 2.504, 8.7], [6.517, 9.435, 13.29], [8.167, 8.832, 5.79], [0.18, 6.417, 0.829], [10.163, 8.343, 1.481], [7.67, 3.417, 3.035], [5.583, 0.993, 10.181], [0.221, 7.364, 6.249], [2.134, 4.188, 9.623], [9.296, 2.027, 10.968], [5.288, 7.956, 1.076], [3.36, 6.293, 4.295], [1.358, 4.722, 13.269], [6.807, 0.891, 0.267]]}}, "run_times": ["a learned potential's quench at 0.5 K/ps in LAMMPS, 4 melts to a run, 4 runs (399 to 401 atoms): 5,417 to 5,531 s each on 4 vCPUs (AMD EPYC).", "a learned potential's quench of 6 small cells in LAMMPS (81 atoms): 230 s on 4 vCPUs (AMD EPYC).", "r²SCAN-D3 relaxation, 6 runs (79 to 81 atoms): 160 to 643 s each on 16 vCPUs (AMD EPYC, Intel Xeon).", "r²SCAN-D3 single point, 6 runs (79 to 81 atoms): 9 to 18 s each on 16 vCPUs (AMD EPYC, Intel Xeon).", "HSE06 single point, 6 runs (79 to 81 atoms): 24 to 82 s each on 16 vCPUs (AMD EPYC, Intel Xeon)."]}